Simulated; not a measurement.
{"reaction": "WHCp2Cl + HCl → WCp2Cl2 + H2", "what": "Protolysis in the gas: the Cl of HCl takes the place of H on W, and that leaves with its H.", "abbreviations": {"Cp": "cyclopentadienyl, C5H5"}, "about": "One reaction of two uncharged molecules in the gas. The first is a precursor for atomic layer or chemical vapour deposition, a fragment of one or the product of its earlier exchanges, and the other a co-reactant, etchant, by-product or radical that it may meet. Such reactions run where doses overlap, and are only analogues of those on a surface. The reaction was listed by rule, so the same pair may react faster in another way, and its molecules may never have been made. Each is taken as a monomer, though some, such as BH3 and many of Al's, dimerise. Formulas show which atoms are joined, and no multiple bonds.", "method": {"program": "PySCF 2.15.1, in Gaussian basis sets with density fitting. Elements beyond Kr have scalar-relativistic core potentials, and lighter ones no relativity.", "search": "The learned potential OrbMol-v2 searched each molecule's shapes, conformers and spins. It sought the path from random guesses with the bonds half made, and by drawing the free molecules together, and followed each saddle down on both sides. Isomers of one complex are taken to interconvert freely.", "structures": "The lowest few forms of each molecule and the lowest path's saddles were relaxed in ωB97X-D3(BJ), in def2-TZVP with def2-SVP on C and H. So were that path's intermediates, and the reactants' complex and the deepest one where the potential binds them by over 34 kJ/mol, in one whole spin. That functional also gave the harmonic vibrations (by finite differences), the dipoles, the Mayer bond orders and the Hirshfeld charges, whose free atoms are spherical, spin-restricted Hartree–Fock ones.", "energies": "Single points on those structures in def2-TZVPD, with no counterpoise correction. ωB97M-V is the main method, and each molecule has the spin that is lowest in it. Open shells are unrestricted, and so is a singlet saddle, pair's complex or molecule with a partly filled d shell, where ωB97X-D3(BJ) finds that lower. Those states were tested for stability only in that functional, from which the others start. The d⁰ molecules of Cr, Ru and Os were tested too, unless a doubt says otherwise, but are taken as open shells only where all four functionals prefer that by 8 kJ/mol or more, since exact exchange favours it. Other singlet molecules are restricted and untested. r²SCAN has no exact exchange, and usually puts barriers too low. Spin–orbit coupling is left out, but for the levels of free O, OH and halogen atoms, which are from separate first-order PBE0 runs in our DFT code.", "thermal_terms": "Ideal gases at 1 bar, of rigid rotors with unscaled harmonic vibrations, each in one conformer. The entropy of modes under about 100 cm⁻¹ is damped by Grimme's formula. All the methods share these terms.", "rates": "Transition-state theory from the free reactants over each saddle, with Eckart's tunnelling. That is in series with their meeting, as hard spheres 5 Å across, and with the products' parting, by detailed balance with such a meeting (or for a single product, with its falling apart at kT/h). They're forward rates, in the limit of high pressure, with any complex in a steady state. An error of 10 kJ/mol changes one eightfold at 300 °C. The shared entropies' error can be tenfold too, and isn't in the spread."}, "known_errors": ["Against measurements on small molecules, ωB97M-V missed three of our five marks. Its reaction enthalpies are off by 7 kJ/mol on average (8%) in 27 cases with no transition metal, which passed, and by 20 (24%) in 14 with one, which missed. Its 16 rates of abstraction are off threefold on average, which passed. Its 12 other rates are off twentyfold, and their changes between like cases by 106%, which missed. The worst are its only two of transition metals: Ti(NMe2)4 with NH3 is ten million times too slow, for no known reason, and Fe(CO)4 with H2, which changes spin, 20,000 times too fast. Its 20 activation energies are off by 7 kJ/mol (42%), which missed. In that order CCSD(T), which lacks that Ti case, is off by 6%, 16%, elevenfold, eightfold and 21%. Four more cases have no calculated rate. Nearly all the rates are of silanes and germanes, and none is of Mo, W, Ru, Rh or Ir, nor of an exchange between centres, a silylation, an addition to an oxo or a transfer of O.", "In 47 random cases with a rate, most of them small, a separate search from other random starts gave one over ten times higher in 1 (2%), by 300,000 times, and over ten times lower in 2.", "DFT refines only the potential's lowest saddle for a stage, unless that fails. "], "molecules": {"WHCp2Cl": {"spin": "singlet", "reacting_bonds": ["W–H 1.69 Å, order 0.88"], "charges_e": ["W +0.27"], "dipole_D": 4.78, "symmetry_number": 1}, "HCl": {"spin": "singlet", "reacting_bonds": ["H–Cl 1.28 Å, order 0.99"], "dipole_D": 1.26, "symmetry_number": 1}, "WCp2Cl2": {"spin": "singlet", "reacting_bonds": ["W–Cl 2.44 Å, order 0.88"], "charges_e": ["W +0.34"], "dipole_D": 6.63, "symmetry_number": 2}, "H2": {"spin": "singlet", "reacting_bonds": ["H–H 0.76 Å, order 1.00"], "dipole_D": 0.0, "symmetry_number": 2}}, "reaction_enthalpy_at_298_K_kJ_mol": {"ωB97M-V": -41.8, "PW6B95-D3(BJ)": -47.3, "PBE0-D3(BJ)": -38.2, "r²SCAN-D4": -45.7, "range": "9.1 kJ/mol, 21% of their mean size", "signs": "agree"}, "of_which_zero_point_kJ_mol": -7.9, "reaction_entropy_at_298_K_J_mol_K": -34.1, "ωB97M-V_reaction_free_energy_at_1_bar_kJ_mol": {"100 °C": -29.1, "200 °C": -26.0, "300 °C": -23.1, "400 °C": -20.3}, "paths": [{"whole_spin": "singlet", "tries": 256, "path": "The lowest found. A lower one may exist.", "stages": [{"saddle_between": "the reactants' complex and the products' complex, by descents in DFT", "imaginary_mode_cm-1": "510i", "enthalpy_over_the_free_reactants_at_298_K_kJ_mol": {"ωB97M-V": 135.9, "PW6B95-D3(BJ)": 126.7, "PBE0-D3(BJ)": 139.4, "r²SCAN-D4": 131.4, "range": "12.7 kJ/mol, 10% of their mean size", "signs": "agree"}, "of_which_zero_point_kJ_mol": 0.7, "entropy_at_298_K_J_mol_K": -134.3, "parting": ["W–H 2.48 Å, order 0.17", "H–Cl 2.24 Å, order 0.03"], "forming": ["W–Cl 3.18 Å, order 0.47", "H–H 0.78 Å, order 0.79"], "other_bonds_between_the_two": ["W–H 2.47 Å, order 0.16"], "charge_on_the_first_reactants_atoms_e": 0.52, "structure_Å": "W 0.00 0.00 0.00; C -1.00 0.58 2.01; H -0.95 1.59 2.39; C -2.05 0.06 1.21; H -2.87 0.66 0.82; C -1.73 -1.27 0.84; H -2.31 -1.90 0.17; C -0.46 -1.63 1.43; H 0.00 -2.61 1.41; C -0.04 -0.48 2.19; H 0.82 -0.45 2.85; C 1.32 1.64 -1.09; H 0.83 2.39 -1.71; C 1.71 0.35 -1.50; H 1.63 -0.05 -2.51; C 2.15 -0.40 -0.35; H 2.60 -1.39 -0.36; C 2.04 0.51 0.76; H 2.40 0.31 1.77; C 1.48 1.75 0.31; H 1.21 2.62 0.90; Cl -0.33 -1.76 -1.69; H -1.47 0.30 -1.98; Cl -1.51 2.79 -0.29; H -1.56 1.00 -1.63"}], "lowest_complexes_found": [{"what": "the reactants' complex", "enthalpy_over_the_free_reactants_at_298_K_kJ_mol": {"ωB97M-V": -33.7, "PW6B95-D3(BJ)": -33.6, "PBE0-D3(BJ)": -37.3, "r²SCAN-D4": -35.7, "range": "3.7 kJ/mol, 11% of their mean size", "signs": "agree"}, "entropy_at_298_K_J_mol_K": -125.3, "parting": ["W–H 1.69 Å, order 0.89", "H–Cl 1.31 Å, order 0.89"], "forming": ["W–Cl 4.38 Å, order 0.03", "H–H 2.67 Å, order 0.00"], "charge_on_the_first_reactants_atoms_e": 0.1}]}], "rates": {"°C": [100, 200, 300, 400], "log10_rate_constant_cm3_per_molecule_and_s": {"ωB97M-V": [-32.4, -28.2, -25.5, -23.5], "PW6B95-D3(BJ)": [-31.1, -27.2, -24.6, -22.8], "PBE0-D3(BJ)": [-32.9, -28.6, -25.8, -23.8], "r²SCAN-D4": [-31.8, -27.8, -25.1, -23.2], "range": [1.8, 1.4, 1.2, 1.0]}, "ωB97M-V_log10_chance_per_collision": [-23.0, -18.9, -16.2, -14.2], "ωB97M-V_limited_at_300_°C_by": "a saddle", "ωB97M-V_tunnelling_factor_at_the_highest_saddle": [1.2, 1.1, 1.1, 1.1]}, "run_times": ["search over shapes, conformers and spins, with the learned potential OrbMol-v2, 4 runs (2 to 23 atoms): 10 to 280 s each on 4 vCPUs (AMD EPYC, Intel Xeon).", "ωB97X-D3(BJ) relaxations and vibrations, and single points in four functionals, in PySCF (23 atoms): 4,897 s on 8 vCPUs (AMD EPYC).", "ωB97X-D3(BJ) relaxations and vibrations, and single points in four functionals, in PySCF, 2 runs (2 atoms): 8 s each on 4 vCPUs (AMD EPYC).", "ωB97X-D3(BJ) relaxations and vibrations, and single points in four functionals, in PySCF (23 atoms): 4,325 s on 16 vCPUs (AMD EPYC).", "search for a reaction's path, with the learned potential OrbMol-v2, 2 runs (25 atoms): 2,084 to 2,193 s each on 16 vCPUs (AMD EPYC).", "ωB97X-D3(BJ) saddle search and vibrations, and single points in four functionals, in PySCF (25 atoms): 5,541 s on 16 vCPUs (Intel Xeon).", "ωB97X-D3(BJ) relaxation of a complex, its vibrations, and single points in four functionals, in PySCF (25 atoms): 3,391 s on 16 vCPUs (Intel Xeon)."]}